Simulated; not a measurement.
{"material": "C2/m NbAs₂(10-1) on P6₃/mmc BN(0001)", "family": "metals on semiconductors and insulators", "design": {"substrate": "BN", "film": "NbAs2", "fit": 1}, "method": "One abrupt interface between two stoichiometric slabs in vacuum, at 0 K, with the film strained to the substrate. Indices are on the axes of each space group's standard setting. Each crystal was relaxed beforehand in r²SCAN+rVV10 in VASP. The learned potential PET-MAD ranked its faces and endings, and with D3 chose the arrangement, and but for magnetic metals and some other magnets set the film's thinning and inner displacements and each slab's far face, which DFT holds as they are. r²SCAN+rVV10 in our DFT code (PAW, 480 eV, dipole correction) relaxed up to 6 Å on each side of the interface, and the same atoms of each slab alone, for up to three pairs of endings. The values are those of the pair with the highest work of separation less the cost of its two cuts, which is the potential's less what the bare slabs gain in DFT. Band edges are those of the unstrained bulk crystals in HSE06, plus any spin–orbit shift from r²SCAN in VASP, lined up by the atoms' potentials in each slab's middle, and followed to the interface along any field there.", "check_against_measurements": {"summary": "The barriers were compared with published measurements on 249 pairs, whatever face was measured and with a pair's two barriers related by its measured gap, and were 0.45 eV off for electrons and 0.53 for holes (root mean square), with the largest misses on wide gaps. Their differences between two substrates under one metal beat predicting none, though for electrons only narrowly without the gaps of over 5 eV, but those between two metals on one substrate didn't: they were 0.44 eV off against 0.38, though 70% of those measured at 0.2 eV or more had the right sign. The works were compared with those of 62 pairs, mostly from liquid drops on ceramics or glass and then raised by 28% (the median by which the solid metals' calculated surface energies exceed their liquids' measured surface tensions), and were 0.76 J/m² too high on average, most of all on nitrides, SiC and diamond, and their differences were worse than predicting none (1.04 against 0.54 J/m²). The dipole is unchecked. Where two metals' barriers were calculated to differ by 0.65 eV or more, the measured difference was typically a third of that, so a ranking of metals is the calculation's, and may not hold in real contacts. The 25 electron barriers that were calculated at 0.6 eV or less, with 1.5 eV or more for holes, were 0.5 eV too low on average. About a fifth of the library was added after this comparison: most of its magnets, ordered alloys and semimetals, every crystal of over 24 atoms, and those with Pr, Nd or a noble gas. Eleven electron barriers with those metals, seven of them Cr's, were then 0.77 eV off, or 0.43 without Cr on BN, which was 2.2 eV too low. Three more were stopped unfinished.", "properties": {"electron barrier": {"bar": "missed, with an error in a change of substrate of 0.63 eV, against a bar of 0.40 and 1.31 for predicting no change", "least_change_taken_as_resolved": "0.65 eV"}, "hole barrier": {"bar": "missed, with an error in a change of substrate of 0.80 eV, against a bar of 0.40 and 1.71 for predicting no change", "least_change_taken_as_resolved": "0.8 eV"}}, "failed": {"a barrier's change between two metals on one substrate": "an error of 0.44 eV, against a bar of 0.40 and 0.38 for predicting no change", "work of separation": "an error in a change of 1.04 J/m², against a bar of 0.45 and 0.54 for predicting no change"}}, "known_limit": "Against measurements of liquid metals on crystals with a gap, this method's works of separation did worse than predicting no change. They are those of ideal, clean faces, and can be many times the measured ones, above all on diamond, SiC and nitrides.", "warnings": ["Nothing tests how far the two crystals would react in time, or whether this interface could be grown. Other faces, endings or oxygen contents can give very different values."], "caution": "Some of these results are doubtful; see the notes after them.", "substrate": {"formula": "BN", "space_group": "P6_3/mmc", "lattice_lengths_A": [2.502, 2.502, 6.471], "face": "(0001)", "cells_in_the_ending": 1, "outer_planes_before_relaxing": "BN, BN at 3.2 Å", "on_the_relaxed_bare_face": "each element's outermost atom lies at a depth of 0.0 Å for B and 0.0 Å for N", "hse06_gap_eV": 5.52, "r2scan_rvv10_gap_without_spin_orbit_coupling_eV": 4.72, "spin_orbit_coupling_included": false, "bare_ionisation_energy_eV": 6.58, "bare_electron_affinity_eV": 1.07}, "film": {"formula": "NbAs2", "space_group": "C2/m", "lattice_lengths_A": [9.362, 3.405, 7.82], "face": "(10-1)", "cells_in_the_ending": 1, "outer_planes_before_relaxing": "As, As at 0.6 Å, Nb at 1.2 Å, Nb at 1.7 Å", "on_the_relaxed_bare_face": "each element's outermost atom lies at a depth of 0.0 Å for As and 1.2 Å for Nb", "note": "The lattice lengths are the unstrained crystal's, and the bare levels the strained film's.", "bare_work_function_eV": 4.98}, "fit": "3 cells of NbAs₂(10-1) on 16 of BN(0001), with [101] along [1-100], in 86.8 Å² and 264 atoms; the film is strained by −1.1% and −2.0% in the plane and +1.0% along its normal", "values": {"electron_barrier_eV": 3.55, "hole_barrier_eV": 1.97, "work_of_separation_J_per_m2": 0.31, "shortest_distance_across_A": 3.31, "interface_dipole_eV": 0.36}, "standard_errors": {}, "definitions": {"electron_barrier_eV": "The substrate's conduction edge less the Fermi level.", "hole_barrier_eV": "The Fermi level less the substrate's valence edge.", "work_of_separation_J_per_m2": "The energy to part the interface into two relaxed slabs, with the film still strained.", "shortest_distance_across_A": "The shortest distance between an atom of the substrate and one of the film.", "interface_dipole_eV": "How far joining raises the film's levels against the substrate's, from where a common vacuum level puts them."}, "search": ["the learned potential PET-MAD, with D3's dispersion, relaxed 32 placings, and has a work of separation of 0.47 J/m² for this one", "BN ends, before relaxing and in one cell of its face, in BN, BN at 3.2 Å", "NbAs₂ ends, before relaxing and in one cell of its face, in As, As at 0.6 Å, Nb at 1.2 Å, Nb at 1.7 Å"], "other_endings": [], "bonding": "shortest distance across 3.31 Å (As–B, the film's atom first); contacts within 1.17 times their covalent radii and 0.7 Å of both atoms' shortest: none", "structure": {"cell_A": [[0.0, 8.668, 0.0], [-10.009, 0.0, 0.0], [0.0, 0.0, 48.0]], "symbols": "B N B N B N B N B N B N B N B N B N B N B N B N B N B N B N B N B N B N B N B N B N B N B N B N B N B N B N B N B N B N B N B N B N B N B N B N B N B N B N B N B N B N B N B N B N B N B N B N B N B N B N B N B N B N B N B N B N B N B N B N B N B N B N B N B N B N B N B N B N B N B N B N B N B N B N B N B N B N B N B N B N B N B N B N B N B N B N B N B N B N B N B N B N B N B N B N As As Nb Nb As As As As Nb Nb As As As As Nb Nb As As As As Nb Nb As As As As Nb Nb As As As As Nb Nb As As As As Nb Nb As As As As Nb Nb As As As As Nb Nb As As As As Nb Nb As As As As Nb Nb As As As As Nb Nb As As", "substrate_atoms": 192, "positions_from_the_learned_potential_A": [[-7.49, 1.44, 7.29], [-6.24, 0.72, 7.29], [-6.27, 0.71, 10.61], [-7.52, 1.44, 10.61], [-7.51, 1.44, 13.98], [-6.26, 0.72, 13.98], [-6.26, 0.72, 17.22], [-7.51, 1.44, 17.22], [-7.5, 1.47, 20.57], [-6.25, 0.74, 20.57], [-6.27, 0.78, 23.88], [-7.52, 1.51, 23.85], [-8.74, 3.61, 7.29], [-7.49, 2.89, 7.29], [-7.52, 2.88, 10.61], [-8.77, 3.6, 10.61], [-8.76, 3.61, 13.98], [-7.51, 2.89, 13.98], [-7.51, 2.89, 17.22], [-8.76, 3.61, 17.22], [-8.76, 3.64, 20.57], [-7.51, 2.91, 20.57], [-7.52, 2.95, 23.88], [-8.77, 3.67, 23.88], [-4.99, 1.44, 7.29], [-3.74, 0.72, 7.29], [-3.76, 0.71, 10.61], [-5.01, 1.44, 10.61], [-5.0, 1.44, 13.98], [-3.75, 0.72, 13.98], [-3.75, 0.72, 17.22], [-5.0, 1.44, 17.22], [-5.0, 1.47, 20.57], [-3.75, 0.74, 20.57], [-3.77, 0.77, 23.83], [-5.02, 1.5, 23.83], [-6.24, 3.61, 7.29], [-4.99, 2.89, 7.29], [-5.01, 2.88, 10.61], [-6.27, 3.6, 10.61], [-6.26, 3.61, 13.98], [-5.0, 2.89, 13.98], [-5.0, 2.89, 17.22], [-6.26, 3.61, 17.22], [-6.26, 3.63, 20.57], [-5.0, 2.91, 20.56], [-5.02, 2.94, 23.88], [-6.27, 3.67, 23.88], [-7.49, 5.78, 7.29], [-6.24, 5.06, 7.29], [-6.27, 5.05, 10.61], [-7.52, 5.77, 10.61], [-7.51, 5.78, 13.98], [-6.26, 5.06, 13.98], [-6.26, 5.06, 17.22], [-7.51, 5.78, 17.22], [-7.5, 5.8, 20.58], [-6.25, 5.08, 20.57], [-6.27, 5.11, 23.95], [-7.52, 5.84, 23.97], [-8.74, 7.95, 7.29], [-7.49, 7.22, 7.29], [-7.52, 7.21, 10.61], [-8.77, 7.94, 10.61], [-8.76, 7.95, 13.98], [-7.51, 7.22, 13.98], [-7.51, 7.22, 17.22], [-8.76, 7.95, 17.22], [-8.76, 7.97, 20.57], [-7.5, 7.25, 20.58], [-7.52, 7.28, 23.95], [-8.77, 8.0, 23.91], [-2.49, 1.44, 7.29], [-1.23, 0.72, 7.29], [-1.26, 0.71, 10.61], [-2.51, 1.44, 10.61], [-2.5, 1.44, 13.98], [-1.25, 0.72, 13.98], [-1.25, 0.72, 17.22], [-2.5, 1.44, 17.22], [-2.5, 1.47, 20.57], [-1.25, 0.75, 20.57], [-1.27, 0.78, 23.83], [-2.52, 1.5, 23.79], [-3.74, 3.61, 7.29], [-2.49, 2.89, 7.29], [-2.51, 2.88, 10.61], [-3.76, 3.6, 10.61], [-3.75, 3.61, 13.98], [-2.5, 2.89, 13.98], [-2.5, 2.89, 17.22], [-3.75, 3.61, 17.22], [-3.75, 3.63, 20.57], [-2.5, 2.91, 20.56], [-2.52, 2.94, 23.88], [-3.77, 3.67, 23.9], [-4.99, 5.78, 7.29], [-3.74, 5.06, 7.29], [-3.76, 5.05, 10.61], [-5.01, 5.77, 10.61], [-5.0, 5.78, 13.98], [-3.75, 5.06, 13.98], [-3.75, 5.06, 17.22], [-5.0, 5.78, 17.22], [-5.0, 5.8, 20.58], [-3.75, 5.08, 20.57], [-3.77, 5.11, 23.94], [-5.02, 5.84, 23.96], [-6.24, 7.95, 7.29], [-4.99, 7.22, 7.29], [-5.01, 7.21, 10.61], [-6.27, 7.94, 10.61], [-6.26, 7.95, 13.98], [-5.0, 7.22, 13.98], [-5.0, 7.22, 17.22], [-6.26, 7.95, 17.22], [-6.25, 7.97, 20.58], [-5.0, 7.24, 20.57], [-5.02, 7.28, 23.94], [-6.27, 8.01, 23.92], [-9.99, 1.44, 7.29], [-8.74, 0.72, 7.29], [-8.77, 0.71, 10.61], [-0.01, 1.44, 10.61], [0.0, 1.44, 13.98], [-8.76, 0.72, 13.98], [-8.76, 0.72, 17.22], [0.0, 1.44, 17.22], [-10.01, 1.47, 20.57], [-8.76, 0.74, 20.57], [-8.77, 0.78, 23.86], [-0.02, 1.5, 23.82], [-1.23, 3.61, 7.29], [-9.99, 2.89, 7.29], [-0.01, 2.88, 10.61], [-1.26, 3.6, 10.61], [-1.25, 3.61, 13.98], [0.0, 2.89, 13.98], [0.0, 2.89, 17.22], [-1.25, 3.61, 17.22], [-1.25, 3.63, 20.57], [-10.01, 2.91, 20.56], [-0.02, 2.94, 23.87], [-1.27, 3.66, 23.9], [-2.49, 5.78, 7.29], [-1.23, 5.06, 7.29], [-1.26, 5.05, 10.61], [-2.51, 5.77, 10.61], [-2.5, 5.78, 13.98], [-1.25, 5.06, 13.98], [-1.25, 5.06, 17.22], [-2.5, 5.78, 17.22], [-2.5, 5.8, 20.57], [-1.25, 5.08, 20.57], [-1.27, 5.11, 23.94], [-2.52, 5.83, 23.94], [-3.74, 7.95, 7.29], [-2.49, 7.22, 7.29], [-2.51, 7.21, 10.61], [-3.76, 7.94, 10.61], [-3.75, 7.95, 13.98], [-2.5, 7.22, 13.98], [-2.5, 7.22, 17.22], [-3.75, 7.95, 17.22], [-3.75, 7.97, 20.57], [-2.5, 7.25, 20.57], [-2.52, 7.28, 23.92], [-3.77, 8.0, 23.89], [-9.99, 5.78, 7.29], [-8.74, 5.06, 7.29], [-8.77, 5.05, 10.61], [-0.01, 5.77, 10.61], [0.0, 5.78, 13.98], [-8.76, 5.06, 13.98], [-8.76, 5.06, 17.22], [0.0, 5.78, 17.22], [-10.01, 5.8, 20.57], [-8.76, 5.08, 20.57], [-8.77, 5.11, 23.95], [-0.01, 5.83, 23.95], [-1.23, 7.95, 7.29], [-9.99, 7.22, 7.29], [-0.01, 7.21, 10.61], [-1.26, 7.94, 10.61], [-1.25, 7.95, 13.98], [0.0, 7.22, 13.98], [0.0, 7.22, 17.22], [-1.25, 7.95, 17.22], [-1.25, 7.97, 20.57], [-10.01, 7.25, 20.57], [-0.01, 7.28, 23.93], [-1.27, 8.0, 23.88], [-4.26, 1.69, 40.71], [-7.6, 5.37, 40.25], [-5.93, 3.46, 39.54], [-5.93, 0.52, 38.99], [-4.26, 7.14, 38.61], [-7.6, 2.23, 37.8], [-5.93, 4.62, 37.13], [-5.93, 8.33, 36.48], [-7.6, 6.35, 35.97], [-4.26, 3.38, 35.38], [-5.93, 1.41, 34.84], [-5.93, 5.12, 34.19], [-4.26, 7.51, 33.48], [-7.6, 2.55, 32.83], [-5.93, 0.58, 32.29], [-5.93, 6.28, 31.69], [-4.26, 4.3, 31.18], [-7.6, 8.0, 30.53], [-5.93, 1.73, 29.87], [-5.93, 5.5, 29.02], [-7.6, 3.45, 28.69], [-4.26, 0.5, 28.13], [-5.93, 7.28, 27.38], [-5.93, 2.27, 27.01], [-7.6, 1.69, 40.71], [-0.92, 5.37, 40.25], [-9.27, 3.46, 39.54], [-9.27, 0.52, 38.99], [-7.6, 7.14, 38.61], [-0.93, 2.23, 37.8], [-9.27, 4.62, 37.13], [-9.27, 8.33, 36.48], [-0.93, 6.35, 35.97], [-7.6, 3.38, 35.38], [-9.27, 1.41, 34.84], [-9.27, 5.12, 34.19], [-7.6, 7.51, 33.48], [-0.92, 2.55, 32.83], [-9.27, 0.58, 32.29], [-9.27, 6.28, 31.69], [-7.6, 4.3, 31.18], [-0.93, 8.0, 30.53], [-9.26, 1.73, 29.87], [-9.27, 5.5, 29.02], [-0.93, 3.45, 28.68], [-7.6, 0.5, 28.13], [-9.27, 7.28, 27.38], [-9.27, 2.27, 27.01], [-0.92, 1.69, 40.71], [-4.26, 5.37, 40.25], [-2.6, 3.46, 39.54], [-2.59, 0.52, 38.99], [-0.92, 7.14, 38.61], [-4.26, 2.23, 37.8], [-2.59, 4.62, 37.13], [-2.59, 8.33, 36.48], [-4.26, 6.35, 35.97], [-0.93, 3.38, 35.38], [-2.59, 1.41, 34.84], [-2.59, 5.12, 34.19], [-0.92, 7.51, 33.48], [-4.26, 2.55, 32.83], [-2.59, 0.58, 32.29], [-2.59, 6.28, 31.69], [-0.92, 4.3, 31.18], [-4.26, 8.0, 30.53], [-2.59, 1.73, 29.87], [-2.59, 5.5, 29.02], [-4.26, 3.45, 28.69], [-0.92, 0.5, 28.13], [-2.59, 7.28, 27.38], [-2.59, 2.27, 27.0]], "relaxed_positions_A": [[-7.49, 1.44, 7.29], [-6.24, 0.72, 7.29], [-6.27, 0.71, 10.61], [-7.52, 1.44, 10.61], [-7.51, 1.44, 13.98], [-6.26, 0.72, 13.98], [-6.26, 0.72, 17.22], [-7.51, 1.44, 17.22], [-7.5, 1.47, 20.5], [-6.25, 0.75, 20.5], [-6.25, 0.78, 23.77], [-7.51, 1.5, 23.76], [-8.74, 3.61, 7.29], [-7.49, 2.89, 7.29], [-7.52, 2.88, 10.61], [-8.77, 3.6, 10.61], [-8.76, 3.61, 13.98], [-7.51, 2.89, 13.98], [-7.51, 2.89, 17.22], [-8.76, 3.61, 17.22], [-8.75, 3.64, 20.5], [-7.5, 2.92, 20.49], [-7.51, 2.95, 23.76], [-8.76, 3.67, 23.76], [-4.99, 1.44, 7.29], [-3.74, 0.72, 7.29], [-3.76, 0.71, 10.61], [-5.01, 1.44, 10.61], [-5.0, 1.44, 13.98], [-3.75, 0.72, 13.98], [-3.75, 0.72, 17.22], [-5.0, 1.44, 17.22], [-5.0, 1.47, 20.49], [-3.75, 0.75, 20.49], [-3.75, 0.78, 23.75], [-5.0, 1.5, 23.74], [-6.24, 3.61, 7.29], [-4.99, 2.89, 7.29], [-5.01, 2.88, 10.61], [-6.27, 3.6, 10.61], [-6.26, 3.61, 13.98], [-5.0, 2.89, 13.98], [-5.0, 2.89, 17.22], [-6.26, 3.61, 17.22], [-6.25, 3.64, 20.5], [-5.0, 2.92, 20.49], [-5.0, 2.95, 23.75], [-6.25, 3.67, 23.76], [-7.49, 5.78, 7.29], [-6.24, 5.06, 7.29], [-6.27, 5.05, 10.61], [-7.52, 5.77, 10.61], [-7.51, 5.78, 13.98], [-6.26, 5.06, 13.98], [-6.26, 5.06, 17.22], [-7.51, 5.78, 17.22], [-7.5, 5.81, 20.5], [-6.25, 5.09, 20.5], [-6.25, 5.11, 23.8], [-7.51, 5.83, 23.82], [-8.74, 7.95, 7.29], [-7.49, 7.22, 7.29], [-7.52, 7.21, 10.61], [-8.77, 7.94, 10.61], [-8.76, 7.95, 13.98], [-7.51, 7.22, 13.98], [-7.51, 7.22, 17.22], [-8.76, 7.95, 17.22], [-8.75, 7.98, 20.5], [-7.5, 7.25, 20.5], [-7.51, 7.28, 23.82], [-8.76, 8.0, 23.81], [-2.49, 1.44, 7.29], [-1.23, 0.72, 7.29], [-1.26, 0.71, 10.61], [-2.51, 1.44, 10.61], [-2.5, 1.44, 13.98], [-1.25, 0.72, 13.98], [-1.25, 0.72, 17.22], [-2.5, 1.44, 17.22], [-2.5, 1.47, 20.49], [-1.25, 0.75, 20.49], [-1.25, 0.78, 23.75], [-2.5, 1.5, 23.72], [-3.74, 3.61, 7.29], [-2.49, 2.89, 7.29], [-2.51, 2.88, 10.61], [-3.76, 3.6, 10.61], [-3.75, 3.61, 13.98], [-2.5, 2.89, 13.98], [-2.5, 2.89, 17.22], [-3.75, 3.61, 17.22], [-3.75, 3.64, 20.5], [-2.5, 2.92, 20.49], [-2.5, 2.95, 23.75], [-3.75, 3.67, 23.77], [-4.99, 5.78, 7.29], [-3.74, 5.06, 7.29], [-3.76, 5.05, 10.61], [-5.01, 5.77, 10.61], [-5.0, 5.78, 13.98], [-3.75, 5.06, 13.98], [-3.75, 5.06, 17.22], [-5.0, 5.78, 17.22], [-5.0, 5.81, 20.5], [-3.75, 5.08, 20.5], [-3.75, 5.11, 23.81], [-5.0, 5.83, 23.82], [-6.24, 7.95, 7.29], [-4.99, 7.22, 7.29], [-5.01, 7.21, 10.61], [-6.27, 7.94, 10.61], [-6.26, 7.95, 13.98], [-5.0, 7.22, 13.98], [-5.0, 7.22, 17.22], [-6.26, 7.95, 17.22], [-6.25, 7.97, 20.5], [-5.0, 7.25, 20.5], [-5.0, 7.28, 23.82], [-6.25, 8.0, 23.8], [-9.99, 1.44, 7.29], [-8.74, 0.72, 7.29], [-8.77, 0.71, 10.61], [-0.01, 1.44, 10.61], [0.0, 1.44, 13.98], [-8.76, 0.72, 13.98], [-8.76, 0.72, 17.22], [0.0, 1.44, 17.22], [-10.0, 1.47, 20.49], [-8.75, 0.75, 20.5], [-8.76, 0.78, 23.77], [0.0, 1.5, 23.74], [-1.23, 3.61, 7.29], [-9.99, 2.89, 7.29], [-0.01, 2.88, 10.61], [-1.26, 3.6, 10.61], [-1.25, 3.61, 13.98], [0.0, 2.89, 13.98], [0.0, 2.89, 17.22], [-1.25, 3.61, 17.22], [-1.25, 3.64, 20.5], [-10.0, 2.92, 20.49], [0.0, 2.95, 23.75], [-1.25, 3.67, 23.77], [-2.49, 5.78, 7.29], [-1.23, 5.06, 7.29], [-1.26, 5.05, 10.61], [-2.51, 5.77, 10.61], [-2.5, 5.78, 13.98], [-1.25, 5.06, 13.98], [-1.25, 5.06, 17.22], [-2.5, 5.78, 17.22], [-2.5, 5.81, 20.5], [-1.25, 5.09, 20.5], [-1.25, 5.11, 23.81], [-2.5, 5.83, 23.82], [-3.74, 7.95, 7.29], [-2.49, 7.22, 7.29], [-2.51, 7.21, 10.61], [-3.76, 7.94, 10.61], [-3.75, 7.95, 13.98], [-2.5, 7.22, 13.98], [-2.5, 7.22, 17.22], [-3.75, 7.95, 17.22], [-3.75, 7.98, 20.5], [-2.5, 7.25, 20.5], [-2.5, 7.28, 23.82], [-3.75, 8.0, 23.81], [-9.99, 5.78, 7.29], [-8.74, 5.06, 7.29], [-8.77, 5.05, 10.61], [-0.01, 5.77, 10.61], [0.0, 5.78, 13.98], [-8.76, 5.06, 13.98], [-8.76, 5.06, 17.22], [0.0, 5.78, 17.22], [-10.0, 5.81, 20.5], [-8.75, 5.09, 20.5], [-8.76, 5.11, 23.8], [0.0, 5.84, 23.82], [-1.23, 7.95, 7.29], [-9.99, 7.22, 7.29], [-0.01, 7.21, 10.61], [-1.26, 7.94, 10.61], [-1.25, 7.95, 13.98], [0.0, 7.22, 13.98], [0.0, 7.22, 17.22], [-1.25, 7.95, 17.22], [-1.25, 7.97, 20.5], [-10.0, 7.25, 20.5], [0.0, 7.28, 23.82], [-1.25, 8.0, 23.81], [-4.26, 1.62, 40.75], [-7.59, 5.3, 40.29], [-5.93, 3.39, 39.58], [-5.93, 0.45, 39.03], [-4.26, 7.07, 38.65], [-7.6, 2.16, 37.84], [-5.93, 4.55, 37.17], [-5.93, 8.26, 36.52], [-7.6, 6.28, 36.01], [-4.26, 3.31, 35.42], [-5.93, 1.34, 34.88], [-5.93, 5.05, 34.23], [-4.26, 7.44, 33.52], [-7.6, 2.48, 32.87], [-5.93, 0.51, 32.33], [-5.93, 6.22, 31.73], [-4.26, 4.25, 31.24], [-7.6, 7.99, 30.57], [-5.93, 1.71, 29.89], [-5.93, 5.48, 29.11], [-7.6, 3.45, 28.72], [-4.26, 0.5, 28.14], [-5.93, 7.29, 27.5], [-5.93, 2.3, 27.0], [-7.59, 1.62, 40.75], [-0.92, 5.3, 40.29], [-9.27, 3.39, 39.58], [-9.26, 0.45, 39.03], [-7.59, 7.07, 38.65], [-0.93, 2.16, 37.84], [-9.27, 4.55, 37.17], [-9.27, 8.26, 36.52], [-0.93, 6.28, 36.01], [-7.6, 3.31, 35.42], [-9.26, 1.34, 34.88], [-9.26, 5.05, 34.23], [-7.6, 7.44, 33.52], [-0.92, 2.48, 32.87], [-9.26, 0.51, 32.33], [-9.26, 6.22, 31.73], [-7.6, 4.25, 31.24], [-0.92, 7.99, 30.57], [-9.26, 1.71, 29.89], [-9.26, 5.48, 29.11], [-0.92, 3.45, 28.71], [-7.6, 0.5, 28.14], [-9.26, 7.29, 27.5], [-9.26, 2.3, 27.0], [-0.92, 1.62, 40.75], [-4.26, 5.3, 40.29], [-2.6, 3.39, 39.58], [-2.59, 0.45, 39.03], [-0.92, 7.07, 38.65], [-4.26, 2.16, 37.84], [-2.59, 4.55, 37.17], [-2.59, 8.26, 36.52], [-4.26, 6.28, 36.01], [-0.92, 3.31, 35.42], [-2.59, 1.34, 34.88], [-2.59, 5.05, 34.23], [-0.92, 7.44, 33.52], [-4.26, 2.48, 32.87], [-2.59, 0.51, 32.33], [-2.59, 6.22, 31.73], [-0.92, 4.25, 31.24], [-4.26, 7.99, 30.57], [-2.59, 1.71, 29.89], [-2.59, 5.48, 29.11], [-4.26, 3.45, 28.72], [-0.92, 0.5, 28.14], [-2.59, 7.29, 27.5], [-2.59, 2.3, 27.0]], "largest_force_eV_per_A": 0.066}, "notes_on_the_results": {"warnings": ["NbAs₂ has few states at its Fermi level, which its faces, strain or doping can therefore move, and it's calculated without spin–orbit coupling."]}, "run_times": ["structure search with the learned potential PET-MAD and D3 (264 atoms): 1,296 s on 16 vCPUs (AMD EPYC).", "r²SCAN+rVV10 potentials and edges of a bulk crystal in our DFT code (4 atoms): 3 s on 16 vCPUs (AMD EPYC).", "HSE06 band edges of a bulk crystal in our DFT code (4 atoms): 4 s on 16 vCPUs (AMD EPYC).", "r²SCAN+rVV10 relaxation of a slab in our DFT code, 3 runs (72 to 264 atoms): 63 to 1,424 s each on 16 vCPUs (Intel Xeon).", "r²SCAN+rVV10 single point of a slab in our DFT code (264 atoms): 647 s on 60 vCPUs (Intel Xeon).", "r²SCAN+rVV10 single point of a slab in our DFT code, 2 runs (72 to 192 atoms): 312 to 375 s each on 16 vCPUs (Intel Xeon)."]}